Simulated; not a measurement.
{"material": "amorphous Sr₅₁Si₄₉ oxynitride with 24% N", "family": "silicate, aluminate and oxynitride glasses", "design": {"Al": 0, "Mg": 0, "Sr": 51, "La": 0, "Y": 0, "Sc": 0, "Ta": 0, "Ti": 0, "nitrogen": 24}, "nominal_atomic_percent": {"Sr": 21.89, "Si": 21.03, "O": 43.39, "N": 13.7}, "method": "One small cell of this glass, which a learned potential quenched from the melt. r²SCAN in the DFT code relaxed the atoms without spin, in a cell whose volume the potential had set, and HSE06 was run on the result. A gap lies between a cell's highest filled and lowest empty levels at Γ, so tail and defect states count. The formation energy is from the elements' crystals and O₂ and N₂ molecules, with no correction. The quench is many orders of magnitude faster than any real melt's, and the glass has no hydrogen or pores, so a deposited film may be denser or lighter. This composition may crystallise, unmix or lose nitrogen when it is really melted.", "check_against_measurements": "None of these values has been checked against measurements.", "atoms_in_the_cell": {"N": 10, "O": 34, "Si": 16, "Sr": 17}, "shows_crystalline_order": false, "formation_energy_ev_per_atom": -2.718, "r2scan_gap_ev": 3.222, "hse06_gap_ev": 4.06, "relaxation": {"converged": true, "steps": 21, "energy_change_ev": -0.173, "largest_force_left_ev_per_angstrom": 0.026}, "structure_from_the_learned_potential": {"cubic_cell_side_angstrom": 10.52, "positions_angstrom": {"N": [[8.956, 3.866, 3.703], [3.429, 9.445, 7.265], [4.776, 7.079, 7.908], [1.702, 0.83, 8.581], [5.485, 9.708, 5.368], [4.971, 4.909, 9.865], [4.13, 9.749, 0.939], [4.03, 4.439, 7.199], [8.508, 3.956, 0.843], [4.693, 0.852, 3.202]], "O": [[9.178, 5.6, 8.061], [1.259, 4.776, 6.887], [3.377, 7.843, 2.896], [5.052, 7.161, 0.926], [8.94, 9.335, 1.396], [8.913, 6.228, 2.139], [1.954, 7.396, 8.316], [2.651, 5.797, 0.659], [0.225, 7.739, 0.152], [7.553, 6.094, 4.98], [2.348, 1.181, 5.906], [10.158, 10.049, 9.656], [6.25, 3.887, 4.383], [4.645, 4.861, 2.09], [2.173, 0.851, 2.189], [7.366, 0.31, 3.669], [6.64, 5.25, 7.859], [5.844, 8.802, 2.839], [8.949, 8.963, 5.955], [4.142, 2.023, 0.819], [2.861, 6.758, 6.0], [10.135, 2.149, 10.001], [4.976, 1.248, 7.237], [8.218, 3.778, 6.245], [9.728, 1.268, 7.543], [6.281, 9.743, 7.948], [10.082, 0.58, 4.685], [2.849, 4.428, 4.731], [0.289, 8.531, 4.188], [8.007, 3.226, 8.793], [8.228, 8.155, 9.669], [7.665, 1.487, 0.318], [0.968, 9.566, 6.439], [0.427, 4.591, 1.907]], "Si": [[4.268, 5.64, 0.686], [9.325, 4.622, 2.202], [3.765, 0.716, 1.739], [4.974, 5.436, 8.243], [2.744, 5.032, 6.268], [2.112, 0.105, 7.107], [8.567, 2.709, 10.263], [4.51, 8.413, 1.882], [9.492, 8.769, 10.5], [5.04, 10.147, 6.954], [10.28, 9.636, 5.297], [5.84, 10.267, 3.812], [0.027, 0.96, 8.881], [7.746, 4.471, 4.724], [3.302, 7.666, 7.425], [8.069, 4.467, 7.739]], "Sr": [[2.5, 3.517, 2.268], [7.766, 0.742, 6.289], [4.873, 6.092, 4.257], [6.568, 9.93, 10.32], [3.831, 2.513, 8.967], [6.218, 2.9, 2.039], [0.75, 5.494, 9.646], [8.239, 8.084, 3.486], [7.199, 7.642, 7.227], [1.021, 6.939, 2.318], [2.626, 9.857, 4.201], [4.415, 2.518, 5.332], [0.223, 2.755, 5.759], [9.406, 0.999, 2.351], [2.134, 9.209, 9.968], [7.358, 6.041, 0.067], [0.232, 6.977, 6.551]]}}, "structure_relaxed_by_dft": {"cubic_cell_side_angstrom": 10.52, "positions_angstrom": {"N": [[9.241, 4.104, 4.0], [3.443, 9.444, 7.192], [4.799, 7.12, 7.998], [1.612, 0.755, 8.572], [5.47, 10.158, 5.343], [4.943, 4.897, 9.905], [4.114, 9.641, 0.9], [4.187, 4.464, 7.171], [8.521, 3.59, 1.268], [4.581, 0.884, 3.079]], "O": [[9.246, 5.836, 7.772], [1.396, 4.738, 6.997], [3.42, 7.816, 2.962], [5.172, 7.057, 1.115], [8.877, 9.352, 1.341], [8.915, 6.143, 2.119], [1.947, 7.438, 8.237], [2.669, 6.054, 0.563], [0.161, 7.714, 0.152], [7.422, 6.097, 4.994], [2.352, 1.202, 5.922], [10.011, 9.928, 9.51], [6.404, 3.78, 4.3], [4.455, 4.733, 2.066], [2.062, 0.625, 2.132], [7.31, 0.488, 3.5], [6.721, 5.337, 8.024], [5.833, 8.884, 2.896], [8.915, 8.991, 5.827], [3.895, 1.939, 0.731], [2.953, 6.709, 6.007], [10.079, 1.948, 10.144], [4.848, 1.266, 7.456], [8.118, 3.783, 6.372], [9.626, 1.339, 7.59], [6.322, 9.755, 7.84], [10.075, 0.61, 4.651], [2.874, 4.328, 4.789], [0.28, 8.534, 4.108], [8.456, 3.737, 9.078], [8.126, 8.024, 9.723], [7.424, 1.599, 10.473], [0.945, 9.574, 6.365], [0.497, 4.56, 1.935]], "Si": [[4.229, 5.647, 0.711], [9.418, 4.574, 2.358], [3.647, 0.611, 1.654], [5.028, 5.466, 8.289], [2.848, 4.996, 6.301], [2.086, 0.094, 7.087], [8.594, 2.701, 10.366], [4.542, 8.374, 1.927], [9.402, 8.706, 10.47], [5.031, 10.237, 6.972], [10.272, 9.638, 5.21], [5.81, 10.416, 3.726], [10.454, 0.886, 8.885], [7.797, 4.492, 4.807], [3.349, 7.681, 7.415], [8.166, 4.641, 7.763]], "Sr": [[2.453, 3.334, 2.403], [7.793, 0.759, 6.145], [4.911, 5.933, 4.19], [6.501, 9.935, 10.214], [3.678, 2.597, 8.979], [6.094, 2.747, 1.937], [0.847, 5.635, 9.49], [8.206, 8.042, 3.415], [7.285, 7.668, 7.255], [1.08, 6.928, 2.288], [2.705, 9.841, 4.245], [4.531, 2.451, 5.414], [0.232, 2.787, 5.851], [9.441, 0.993, 2.303], [2.078, 9.165, 9.967], [7.392, 5.86, 0.137], [0.333, 6.942, 6.348]]}}, "run_times": ["a learned potential's quench at 7 K/ps in LAMMPS, 4 melts to a run, 4 runs (396 to 403 atoms): 2,720 to 3,176 s each on 4 vCPUs (AMD EPYC, Intel Xeon).", "a learned potential's quench of 6 small cells in LAMMPS (77 atoms): 210 s on 4 vCPUs (AMD EPYC).", "r²SCAN relaxation, 6 runs (77 to 84 atoms): 20 to 82 s each on 16 vCPUs (AMD EPYC).", "r²SCAN single point, 6 runs (77 to 84 atoms): 5 to 28 s each on 16 vCPUs (AMD EPYC, Intel Xeon).", "HSE06 single point, 6 runs (77 to 84 atoms): 13 to 31 s each on 16 vCPUs (AMD EPYC, Intel Xeon)."]}